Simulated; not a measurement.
{"formula": "RhNb4S8", "space_group": "P6_3/mmc", "property": "Bader charges", "method": {"name": "r²SCAN, with Bader's analysis of the density", "program": "our DFT code", "known_error": "In our tests on over 100 crystals, our DFT code's and VASP's mean charges of an element differed by 0.01 e in the median, and by about 0.3 e at most, in perchlorates, where our DFT code's match a calculation with all the electrons."}, "notes": ["Sites are numbered by element in the order of the structure's list, and are given only where an element's atoms differ by 0.05 e or more.", "A Bader charge is not an oxidation state: in a salt it's usually smaller, and in an alloy it also counts how the atoms share the space.", "Our own script averages the atoms' charges, and gives any maximum of the density on a bond between two like atoms of a non-metal or metalloid to those atoms.", "Electrons between the atoms, as in an electride, count as an atom's unless the density has a maximum there."], "values": {"mean_charges_e": {"Rh": 0.55, "Nb": 1.58, "S": -0.86}, "charges_of_unlike_sites_e": {"Nb1": 1.65, "Nb2": 1.56}, "mean_basin_volumes_Å3": {"Rh": 14.3, "Nb": 13.0, "S": 20.8}}, "structure": {"cell": {"a": 6.685, "c": 11.998}, "sites": [["Rh", "2a", 0, 0, 0], ["Nb", "2b", 0, 0, 0.25], ["Nb", "6h", 0.4921, 0.9842, 0.25], ["S", "4f", "1/3", "2/3", 0.1154], ["S", "12k", 0.1664, 0.3328, 0.6214]], "relaxed_in": "r²SCAN", "starting_structure": "a guess, made by putting other elements into another crystal's structure, and relaxing or resizing it with learned potentials"}, "ground_state": {"method": "r²SCAN", "program": "our DFT code", "energy_above_hull_meV_per_atom": 0, "magnetic_order": "none"}, "run_times": {"this_property": ["Our DFT code, r²SCAN single point with Bader charges (26 atoms, 320 k-points): 29 s on 16 vCPUs (AMD EPYC)."]}}